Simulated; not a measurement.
{"material": "Pnma YCrO₃(100) on F-43m SiC(110)", "family": "junctions of semiconductors and insulators", "design": {"substrate": "SiC", "film": "YCrO3", "fit": 1}, "method": "One abrupt interface between two stoichiometric slabs in vacuum, at 0 K, with the film strained to the substrate. Indices are on the axes of each space group's standard setting. Each crystal was relaxed beforehand in r²SCAN+rVV10 in VASP. The learned potential PET-MAD ranked its faces and endings, and with D3 chose the arrangement, and but for magnetic metals and some other magnets set the film's thinning and inner displacements and each slab's far face, which DFT holds as they are. r²SCAN+rVV10 in our DFT code (PAW, 480 eV, dipole correction) relaxed up to 6 Å on each side of the interface, and the same atoms of each slab alone, for up to three pairs of endings. The values are those of the pair with the highest work of separation less the cost of its two cuts, which is the potential's less what the bare slabs gain in DFT. Band edges are those of the unstrained bulk crystals in HSE06, plus any spin–orbit shift from r²SCAN in VASP, lined up by the atoms' potentials in each slab's middle, and followed to the interface along any field there.", "check_against_measurements": {"summary": "The valence offsets were compared with published measurements on 103 pairs, whatever face was measured, and the conduction offsets on 40, many of them derived from measured gaps. They were 0.91 and 0.93 eV off (root mean square). Half of the valence offsets were within 0.38 eV, but 19 missed by over 1 eV, and the worst by 3.9 eV. Sorted afterwards, those with a face that is said to be made neutral by a partly filled plane, or with a warning of a field, did no better than predicting no change, and those with a gap of over 6 eV were about 1.2 eV off. The work and the dipole are unchecked. About a fifth of the library was added after this comparison: most of its magnets, ordered alloys and semimetals, every crystal of over 24 atoms, and those with Pr, Nd or a noble gas.", "properties": {"valence offset": {"bar": "missed, with a mean error in a change of 0.92 eV, against a bar of 0.35 and 1.76 for predicting no change", "least_change_taken_as_resolved": "0.95 eV"}, "conduction offset": {"bar": "missed, with a mean error in a change of 0.70 eV, against a bar of 0.35 and 1.42 for predicting no change", "least_change_taken_as_resolved": "0.95 eV"}}}, "known_limit": "Our DFT code often warns that a k-mesh, which is shifted off Γ, lacks the crystal's symmetry. For 107 bulk crystals with that warning, the HSE06 gaps were within 0.1 eV of VASP's. Its effect on the slabs is untested.", "warnings": ["HSE06 can miss a magnet's gap by over 1 eV. It makes those of iron(III)'s and chromium(III)'s oxides too wide, and those of manganese(II)'s compounds too narrow.", "Nothing tests how far the two crystals would react in time, or whether this interface could be grown. Other faces, endings or oxygen contents can give very different values."], "caution": "Some of these results are doubtful; see the notes after them.", "substrate": {"formula": "SiC", "space_group": "F-43m", "lattice_lengths_A": [4.35, 4.35, 4.35], "face": "(110)", "cells_in_the_ending": 1, "outer_planes_before_relaxing": "SiC, SiC at 1.5 Å", "on_the_relaxed_bare_face": "each element's outermost atom lies at a depth of 0.0 Å for C and 0.2 Å for Si", "hse06_gap_eV": 2.22, "r2scan_rvv10_gap_without_spin_orbit_coupling_eV": 1.68, "spin_orbit_coupling_included": false, "bare_ionisation_energy_eV": 6.72, "bare_electron_affinity_eV": 4.49}, "film": {"formula": "YCrO3", "space_group": "Pnma", "lattice_lengths_A": [5.527, 7.524, 5.227], "face": "(100)", "cells_in_the_ending": 1, "outer_planes_before_relaxing": "O₂, YO at 0.8 Å, Cr₂O at 1.2 Å, Y at 1.5 Å", "on_the_relaxed_bare_face": "each element's outermost atom lies at a depth of 0.0 Å for O, 0.7 Å for Y and 0.9 Å for Cr", "space_group_note": "The group is that without the spins. The cell was relaxed in a magnetic order of lower symmetry.", "note": "The lattice lengths are the unstrained crystal's, and the bare levels the strained film's.", "hse06_gap_eV": 4.43, "r2scan_rvv10_gap_without_spin_orbit_coupling_eV": 2.53, "spin_orbit_coupling_included": false, "bare_ionisation_energy_eV": 6.56, "bare_electron_affinity_eV": 2.13}, "fit": "1 cell of YCrO₃(100) on 3 of SiC(110), with [001] along [1-1-2], in 40.1 Å² and 142 atoms; the film is strained by +1.9% and +0.1% in the plane and −0.8% along its normal", "values": {"valence_offset_eV": -1.75, "conduction_offset_eV": 0.45, "work_of_separation_J_per_m2": 3.54, "shortest_distance_across_A": 1.67, "interface_dipole_eV": -1.91, "alignment": "straddling (type I), with the lower conduction edge in SiC and the higher valence edge in SiC"}, "standard_errors": {}, "definitions": {"valence_offset_eV": "The film's valence edge less the substrate's.", "conduction_offset_eV": "The film's conduction edge less the substrate's.", "work_of_separation_J_per_m2": "The energy to part the interface into two relaxed slabs, with the film still strained.", "shortest_distance_across_A": "The shortest distance between an atom of the substrate and one of the film.", "interface_dipole_eV": "How far joining raises the film's levels against the substrate's, from where a common vacuum level puts them."}, "search": ["the learned potential PET-MAD, with D3's dispersion, relaxed 32 placings, and has a work of separation of 3.47 J/m² for this one", "SiC ends, before relaxing and in one cell of its face, in SiC, SiC at 1.5 Å", "YCrO₃ ends, before relaxing and in one cell of its face, in O₂, YO at 0.8 Å, Cr₂O at 1.2 Å, Y at 1.5 Å", "the potential has no spin, and was given Ga in place of Cr"], "other_endings": [], "bonding": "shortest distance across 1.67 Å (O–Si, the film's atom first); contacts within 1.17 times their covalent radii and 0.7 Å of both atoms' shortest: O–Si 7.5 per nm² at 1.67–1.77 Å, Cr–C 5.0 per nm² at 2.20–2.27 Å, Y–C 2.5 per nm² at 2.35 Å", "magnetism": ["bulk YCrO₃ is antiferromagnetic, with 2.8 µB on Cr, which came lowest from 4 collinear starts in VASP's r²SCAN before it was relaxed, by 7 meV for each magnetic atom; longer and non-collinear orders weren't tried, and the real crystal's may differ", "in our DFT code's spheres, which differ from VASP's, its magnetic atoms nearest the interface have 2.3 µB on Cr, against 2.2 µB on Cr at the bare face; inside the slab they have 2.3 to 2.4 µB on Cr", "YCrO₃'s cells are counted as magnetic ones, and its slab's moments needn't cancel", "YCrO₃'s edges leave out spin–orbit coupling", "with spins started as in the bulk, the joined cell has 0.0 µB, and its parts 0.0"], "moments_of_the_structures_atoms_bohr_magnetons": [-0.0, 0.0, 0.0, 0.0, 0.0, -0.0, -0.0, 0.0, 0.0, -0.0, -0.0, 0.0, 0.0, -0.0, -0.0, 0.0, -0.0, -0.0, 0.0, -0.0, 0.0, -0.0, -0.0, -0.0, -0.0, 0.0, -0.0, -0.0, -0.0, -0.0, 0.0, -0.0, -0.0, -0.0, 0.0, -0.0, -0.0, -0.0, 0.0, -0.0, -0.0, -0.0, -0.0, -0.0, 0.0, -0.0, 0.0, -0.05, 0.0, 0.0, 0.0, 0.0, 0.0, -0.0, -0.0, 0.0, 0.0, -0.0, -0.0, 0.0, 0.0, -0.0, -0.0, 0.0, 0.0, -0.0, -0.0, 0.0, -0.0, -0.01, -0.0, 0.02, -0.04, 0.04, -0.0, 0.0, 2.23, -2.23, 0.0, 0.0, -0.01, 0.0, -0.0, 0.0, 0.0, 0.0, -2.32, 2.32, 0.0, -0.0, 0.0, -0.0, -0.0, 0.01, -0.0, -0.0, 2.35, -2.34, -0.0, -0.0, 0.0, -0.0, -0.0, 0.0, -0.0, -0.0, -2.34, 2.35, -0.0, -0.0, -0.0, 0.0, 0.0, -0.0, -0.0, 0.0, 2.34, -2.3, 0.0, -0.0, 0.01, 0.0, -0.0, -0.0, -0.0, -0.01, -2.29, 2.29, 0.01, -0.0, -0.0, -0.02, -0.0, 0.0, 0.0, -0.0, 2.34, -2.26, -0.01, 0.0, 0.0, 0.01], "structure": {"cell_A": [[3.076, 4.35, 0.0], [-6.152, 4.35, 0.0], [0.0, 0.0, 50.4]], "symbols": "Si C Si C Si C Si C Si C Si C Si C Si C Si C Si C Si C Si C Si C Si C Si C Si C Si C Si C Si C Si C Si C Si C Si C Si C Si C Si C Si C Si C Si C Si C Si C Si C Si C Si C Si C Si C O O Y O Cr Cr O Y O O O O Y O Cr Cr O Y O O O O Y O Cr Cr O Y O O O O Y O Cr Cr O Y O O O O Y O Cr Cr O Y O O O O Y O Cr Cr O Y O O O O Y O Cr Cr O Y O O", "substrate_atoms": 72, "positions_from_the_learned_potential_A": [[-1.54, 6.3, 7.2], [-3.08, 5.48, 6.96], [-3.08, 4.35, 8.43], [-4.62, 3.29, 8.47], [-1.54, 6.52, 10.04], [-3.08, 5.43, 10.01], [-3.08, 4.35, 11.55], [-4.62, 3.27, 11.56], [-1.54, 6.53, 13.09], [-3.08, 5.44, 13.09], [-3.08, 4.35, 14.63], [-1.54, 7.61, 14.63], [-1.54, 6.53, 16.17], [-3.08, 5.44, 16.17], [-3.08, 4.35, 17.71], [-1.54, 7.61, 17.71], [-1.54, 6.52, 19.23], [-3.07, 5.44, 19.24], [-3.08, 4.34, 20.77], [-1.54, 7.61, 20.75], [-1.53, 6.51, 22.29], [-3.09, 5.45, 22.3], [-3.13, 4.3, 23.77], [-1.53, 7.58, 23.75], [-4.62, 6.3, 7.2], [-0.0, 1.13, 6.96], [-0.0, 0.0, 8.43], [1.54, 3.29, 8.47], [-4.62, 6.52, 10.04], [-0.0, 1.08, 10.01], [-0.0, 0.0, 11.55], [1.54, 3.27, 11.56], [-4.61, 6.53, 13.09], [0.0, 1.09, 13.09], [-6.15, 4.35, 14.63], [1.54, 3.26, 14.63], [1.54, 2.18, 16.17], [0.0, 1.09, 16.17], [-6.15, 4.35, 17.71], [1.54, 3.26, 17.71], [-4.61, 6.52, 19.24], [-0.0, 1.09, 19.24], [-0.0, 0.0, 20.76], [1.54, 3.26, 20.78], [1.53, 2.17, 22.32], [-0.01, 1.09, 22.31], [-3.02, 8.59, 23.73], [1.54, 3.27, 23.88], [-1.54, 1.95, 7.2], [-0.0, 5.48, 6.96], [-0.0, 4.35, 8.43], [-1.54, 3.29, 8.47], [-1.54, 2.17, 10.04], [-0.0, 5.43, 10.01], [-0.0, 4.35, 11.55], [-1.54, 3.27, 11.56], [-1.54, 2.18, 13.09], [0.0, 5.44, 13.09], [0.0, 4.35, 14.63], [-1.54, 3.26, 14.63], [-1.54, 2.18, 16.17], [0.0, 5.44, 16.17], [0.0, 4.35, 17.71], [-1.54, 3.26, 17.71], [-1.54, 2.18, 19.26], [0.0, 5.44, 19.23], [0.01, 4.35, 20.76], [-1.54, 3.27, 20.82], [-1.54, 2.18, 22.39], [0.02, 5.45, 22.27], [-0.0, 4.35, 23.74], [-1.55, 3.35, 23.92], [-0.82, 5.27, 43.44], [-3.65, 7.27, 43.44], [1.27, 4.7, 42.8], [-3.57, 4.38, 42.85], [-4.6, 5.95, 42.48], [-1.74, 3.93, 42.48], [0.02, 2.92, 42.48], [-1.72, 6.98, 42.35], [-2.3, 2.24, 41.51], [0.14, 0.51, 41.51], [-1.44, 4.8, 40.81], [-3.88, 6.53, 40.81], [-0.26, 2.54, 40.2], [-1.38, 7.47, 40.05], [-3.22, 8.09, 39.84], [-0.19, 5.94, 39.84], [1.05, 4.38, 39.72], [-3.2, 4.9, 39.43], [-1.99, 2.62, 38.71], [0.41, 0.93, 38.71], [-1.13, 5.3, 38.16], [-3.52, 7.0, 38.16], [1.42, 4.89, 37.42], [-3.58, 4.35, 37.26], [-4.79, 5.91, 37.07], [-1.71, 3.74, 37.07], [0.15, 3.12, 36.87], [-1.77, 6.93, 36.71], [-2.3, 2.17, 35.97], [0.1, 0.47, 35.97], [-1.44, 4.82, 35.42], [-3.84, 6.52, 35.43], [-0.23, 2.58, 34.68], [-1.39, 7.47, 34.52], [-3.25, 8.09, 34.33], [-0.18, 5.91, 34.33], [1.04, 4.35, 34.13], [-3.2, 4.89, 33.97], [-1.99, 2.65, 33.23], [0.41, 0.95, 33.23], [-1.13, 5.3, 32.68], [-3.52, 7.0, 32.68], [1.42, 4.89, 31.94], [-3.58, 4.35, 31.78], [-4.79, 5.91, 31.59], [-1.71, 3.74, 31.59], [0.15, 3.12, 31.39], [-1.77, 6.93, 31.23], [-2.3, 2.17, 30.49], [0.1, 0.47, 30.49], [-1.53, 4.83, 29.96], [-3.9, 6.56, 29.88], [-0.15, 2.57, 29.1], [-1.38, 7.38, 28.98], [-3.22, 8.09, 28.89], [-0.25, 5.83, 28.91], [1.07, 4.46, 28.74], [-3.32, 4.95, 28.45], [-2.45, 2.57, 27.27], [0.54, 0.8, 27.88], [-1.39, 5.04, 27.35], [-3.47, 7.02, 27.06], [1.56, 4.83, 26.56], [-3.2, 5.09, 25.3], [-4.7, 6.4, 25.54], [-1.4, 3.63, 25.98], [0.19, 2.98, 26.64], [-1.47, 6.83, 26.05], [-0.07, 5.29, 25.1], [0.17, 0.71, 25.17]], "relaxed_positions_A": [[-1.54, 6.3, 7.2], [-3.08, 5.48, 6.96], [-3.08, 4.35, 8.43], [-4.62, 3.29, 8.47], [-1.54, 6.52, 10.04], [-3.08, 5.43, 10.01], [-3.08, 4.35, 11.55], [-4.62, 3.27, 11.56], [-1.54, 6.53, 13.09], [-3.08, 5.44, 13.09], [-3.08, 4.35, 14.63], [-1.54, 7.61, 14.63], [-1.54, 6.53, 16.17], [-3.08, 5.44, 16.17], [-3.08, 4.35, 17.71], [-1.54, 7.61, 17.71], [-1.54, 6.53, 19.24], [-3.07, 5.44, 19.25], [-3.08, 4.35, 20.79], [-1.54, 7.61, 20.76], [-1.53, 6.51, 22.31], [-3.08, 5.46, 22.34], [-3.1, 4.29, 23.77], [-1.53, 7.61, 23.75], [-4.62, 6.3, 7.2], [-0.0, 1.13, 6.96], [-0.0, 0.0, 8.43], [1.54, 3.29, 8.47], [-4.62, 6.52, 10.04], [-0.0, 1.08, 10.01], [-0.0, 0.0, 11.55], [1.54, 3.27, 11.56], [-4.61, 6.53, 13.09], [0.0, 1.09, 13.09], [-6.15, 4.35, 14.63], [1.54, 3.26, 14.63], [1.54, 2.18, 16.17], [0.0, 1.09, 16.17], [-6.15, 4.35, 17.71], [1.54, 3.26, 17.71], [-4.61, 6.53, 19.25], [-0.0, 1.09, 19.24], [0.0, 0.0, 20.77], [1.54, 3.26, 20.81], [1.53, 2.19, 22.38], [-0.0, 1.1, 22.31], [-3.03, 8.62, 23.74], [1.54, 3.28, 23.97], [-1.54, 1.95, 7.2], [-0.0, 5.48, 6.96], [-0.0, 4.35, 8.43], [-1.54, 3.29, 8.47], [-1.54, 2.17, 10.04], [-0.0, 5.43, 10.01], [-0.0, 4.35, 11.55], [-1.54, 3.27, 11.56], [-1.54, 2.18, 13.09], [0.0, 5.44, 13.09], [0.0, 4.35, 14.63], [-1.54, 3.26, 14.63], [-1.54, 2.18, 16.17], [0.0, 5.44, 16.17], [0.0, 4.35, 17.71], [-1.54, 3.26, 17.71], [-1.54, 2.18, 19.26], [-0.0, 5.43, 19.24], [0.0, 4.34, 20.77], [-1.54, 3.26, 20.81], [-1.54, 2.17, 22.38], [0.01, 5.43, 22.29], [-0.02, 4.31, 23.74], [-1.55, 3.29, 23.91], [-0.67, 5.53, 43.35], [-3.5, 7.53, 43.35], [1.42, 4.96, 42.71], [-3.42, 4.64, 42.77], [-4.46, 6.21, 42.4], [-1.59, 4.19, 42.4], [0.17, 3.18, 42.4], [-1.58, 7.25, 42.27], [-2.15, 2.5, 41.43], [0.29, 0.77, 41.42], [-1.29, 5.06, 40.73], [-3.73, 6.79, 40.73], [-0.11, 2.8, 40.12], [-1.23, 7.74, 39.96], [-3.07, 8.35, 39.76], [-0.04, 6.2, 39.75], [1.2, 4.65, 39.63], [-3.06, 5.16, 39.35], [-1.84, 2.88, 38.62], [0.55, 1.19, 38.62], [-0.98, 5.56, 38.08], [-3.38, 7.26, 38.08], [1.56, 5.15, 37.34], [-3.43, 4.61, 37.18], [-4.64, 6.17, 36.98], [-1.57, 4.0, 36.98], [0.3, 3.38, 36.79], [-1.62, 7.19, 36.63], [-2.15, 2.43, 35.88], [0.24, 0.73, 35.89], [-1.29, 5.08, 35.34], [-3.69, 6.78, 35.34], [-0.09, 2.84, 34.59], [-1.24, 7.73, 34.44], [-3.1, 8.35, 34.24], [-0.03, 6.17, 34.24], [1.18, 4.62, 34.05], [-3.05, 5.15, 33.89], [-1.84, 2.91, 33.15], [0.56, 1.21, 33.14], [-0.98, 5.56, 32.6], [-3.38, 7.26, 32.6], [1.56, 5.15, 31.85], [-3.43, 4.61, 31.7], [-4.64, 6.17, 31.5], [-1.57, 4.0, 31.5], [0.3, 3.38, 31.3], [-1.62, 7.19, 31.15], [-2.15, 2.43, 30.4], [0.24, 0.73, 30.41], [-1.33, 5.11, 29.94], [-3.76, 6.81, 29.86], [-0.01, 2.82, 29.01], [-1.27, 7.65, 28.96], [-3.09, 8.34, 28.78], [-0.1, 6.11, 28.81], [1.25, 4.71, 28.64], [-3.16, 5.16, 28.52], [-2.36, 2.79, 27.28], [0.81, 1.06, 27.75], [-1.26, 5.34, 27.42], [-3.36, 7.28, 27.08], [1.55, 5.05, 26.43], [-3.16, 4.98, 25.4], [-4.68, 6.38, 25.86], [-1.41, 3.98, 26.0], [0.18, 3.2, 26.63], [-1.38, 7.14, 26.05], [-0.23, 5.3, 25.1], [0.21, 0.79, 25.15]], "largest_force_eV_per_A": 0.078}, "notes_on_the_results": {"warnings": ["Alone, the slab of SiC has states deep in its gap, as a face that isn't fully reconstructed does. Its bare levels, the dipole and the work may therefore be far from a real surface's, and so may the line-up where the crystals hardly bond.", "The joined cell has rearranged, moving an atom of O in YCrO₃ by 1.9 Å, and another search could end elsewhere."]}, "run_times": ["structure search with the learned potential PET-MAD and D3 (142 atoms): 561 s on 16 vCPUs (AMD EPYC).", "r²SCAN+rVV10 potentials and edges of a bulk crystal in our DFT code, 2 runs (2 to 20 atoms): 6 to 12 s each on 16 vCPUs (AMD EPYC, Intel Xeon).", "HSE06 band edges of a bulk crystal in our DFT code, 2 runs (2 to 20 atoms): 8 to 19 s each on 16 vCPUs (AMD EPYC, Intel Xeon).", "r²SCAN+rVV10 relaxation of a slab in our DFT code, 3 runs (70 to 142 atoms): 33 to 2,239 s each on 16 vCPUs (AMD EPYC).", "r²SCAN+rVV10 single point of a slab in our DFT code, 3 runs (70 to 142 atoms): 22 to 412 s each on 16 vCPUs (AMD EPYC)."]}